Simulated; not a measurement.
{"material": "Fm-3m Na₂S(111) on P-1 Fe₃Al₂Si₃(001)", "family": "junctions of semiconductors and insulators", "design": {"substrate": "Fe3Al2Si3", "film": "Na2S", "fit": 1}, "method": "One abrupt interface between two stoichiometric slabs in vacuum, at 0 K, with the film strained to the substrate. Indices are on the axes of each space group's standard setting. Each crystal was relaxed beforehand in r²SCAN+rVV10 in VASP. The learned potential PET-MAD ranked its faces and endings, and with D3 chose the arrangement, and but for magnetic metals and some other magnets set the film's thinning and inner displacements and each slab's far face, which DFT holds as they are. r²SCAN+rVV10 in our DFT code (PAW, 480 eV, dipole correction) relaxed up to 6 Å on each side of the interface, and the same atoms of each slab alone, for up to three pairs of endings. The values are those of the pair with the highest work of separation less the cost of its two cuts, which is the potential's less what the bare slabs gain in DFT. Band edges are those of the unstrained bulk crystals in HSE06, plus any spin–orbit shift from r²SCAN in VASP, lined up by the atoms' potentials in each slab's middle, and followed to the interface along any field there.", "check_against_measurements": {"summary": "The valence offsets were compared with published measurements on 103 pairs, whatever face was measured, and the conduction offsets on 40, many of them derived from measured gaps. They were 0.91 and 0.93 eV off (root mean square). Half of the valence offsets were within 0.38 eV, but 19 missed by over 1 eV, and the worst by 3.9 eV. Sorted afterwards, those with a face that is said to be made neutral by a partly filled plane, or with a warning of a field, did no better than predicting no change, and those with a gap of over 6 eV were about 1.2 eV off. The work and the dipole are unchecked. About a fifth of the library was added after this comparison: most of its magnets, ordered alloys and semimetals, every crystal of over 24 atoms, and those with Pr, Nd or a noble gas.", "properties": {"valence offset": {"bar": "missed, with a mean error in a change of 0.92 eV, against a bar of 0.35 and 1.76 for predicting no change", "least_change_taken_as_resolved": "0.95 eV"}, "conduction offset": {"bar": "missed, with a mean error in a change of 0.70 eV, against a bar of 0.35 and 1.42 for predicting no change", "least_change_taken_as_resolved": "0.95 eV"}}}, "known_limit": "Our DFT code often warns that a k-mesh, which is shifted off Γ, lacks the crystal's symmetry. For 107 bulk crystals with that warning, the HSE06 gaps were within 0.1 eV of VASP's. Its effect on the slabs is untested.", "warnings": ["Nothing tests how far the two crystals would react in time, or whether this interface could be grown. Other faces, endings or oxygen contents can give very different values."], "caution": "Some of these results are doubtful; see the notes after them.", "substrate": {"formula": "Fe3Al2Si3", "space_group": "P-1", "lattice_lengths_A": [4.556, 6.258, 7.379], "face": "(001)", "cells_in_the_ending": 1, "outer_planes_before_relaxing": "Al, Fe at 0.7 Å, Si at 1.1 Å, FeAl at 2.1 Å", "on_the_relaxed_bare_face": "each element's outermost atom lies at a depth of 0.0 Å for Al, 0.5 Å for Fe and 0.9 Å for Si", "hse06_gap_eV": 1.0, "r2scan_rvv10_gap_without_spin_orbit_coupling_eV": 0.41, "spin_orbit_coupling_included": false, "bare_ionisation_energy_eV": 4.72, "bare_electron_affinity_eV": 3.71}, "film": {"formula": "Na2S", "space_group": "Fm-3m", "lattice_lengths_A": [6.476, 6.476, 6.476], "face": "(111)", "cells_in_the_ending": 1, "outer_planes_before_relaxing": "Na, S at 0.9 Å, Na at 1.9 Å", "on_the_relaxed_bare_face": "each element's outermost atom lies at a depth of 0.0 Å for Na and 0.8 Å for S", "note": "The lattice lengths are the unstrained crystal's, and the bare levels the strained film's.", "hse06_gap_eV": 3.59, "r2scan_rvv10_gap_without_spin_orbit_coupling_eV": 3.07, "spin_orbit_coupling_included": false, "bare_ionisation_energy_eV": 4.75, "bare_electron_affinity_eV": 1.17}, "fit": "3 cells of Na₂S(111) on 2 of Fe₃Al₂Si₃(001), with [10-1] along [100], in 56.0 Å² and 173 atoms; the film is strained by +3.4% and −0.5% in the plane and −0.8% along its normal", "values": {"valence_offset_eV": -3.17, "conduction_offset_eV": -0.59, "work_of_separation_J_per_m2": 1.0, "shortest_distance_across_A": 2.37, "interface_dipole_eV": -3.13, "alignment": "staggered (type II), with the lower conduction edge in Na₂S and the higher valence edge in Fe₃Al₂Si₃"}, "standard_errors": {}, "definitions": {"valence_offset_eV": "The film's valence edge less the substrate's.", "conduction_offset_eV": "The film's conduction edge less the substrate's.", "work_of_separation_J_per_m2": "The energy to part the interface into two relaxed slabs, with the film still strained.", "shortest_distance_across_A": "The shortest distance between an atom of the substrate and one of the film.", "interface_dipole_eV": "How far joining raises the film's levels against the substrate's, from where a common vacuum level puts them."}, "search": ["the learned potential PET-MAD, with D3's dispersion, relaxed 32 placings, and has a work of separation of 1.21 J/m² for this one", "Fe₃Al₂Si₃ ends, before relaxing and in one cell of its face, in Al, Fe at 0.7 Å, Si at 1.1 Å, FeAl at 2.1 Å", "Na₂S ends, before relaxing and in one cell of its face, in Na, S at 0.9 Å, Na at 1.9 Å"], "other_endings": [], "bonding": "shortest distance across 2.37 Å (S–Al, the film's atom first); contacts within 1.17 times their covalent radii and 0.7 Å of both atoms' shortest: S–Al 3.6 per nm² at 2.37–2.41 Å, S–Fe 3.6 per nm² at 2.45–2.59 Å, Na–Al 8.9 per nm² at 2.77–3.24 Å, Na–Si 5.4 per nm² at 2.81–3.00 Å, Na–Fe 10.7 per nm² at 2.84–3.15 Å", "structure": {"cell_A": [[4.556, 0.0, 0.0], [2.244, 12.3, 0.0], [0.0, 0.0, 60.48]], "symbols": "Al Fe Si Fe Al Si Fe Si Si Fe Si Al Fe Si Fe Al Al Fe Si Fe Al Si Fe Si Si Fe Si Al Fe Si Fe Al Al Fe Si Fe Al Si Fe Si Si Fe Si Al Fe Si Fe Al Al Fe Si Fe Al Si Fe Si Si Fe Si Al Fe Si Fe Al Al Fe Si Fe Al Si Fe Si Si Fe Si Al Fe Si Fe Al Al Fe Si Fe Al Si Fe Si Si Fe Si Al Fe Si Fe Al Al Fe Si Fe Al Si Fe Si Si Fe Si Al Fe Si Fe Al Al Fe Si Fe Al Si Fe Si Si Fe Si Al Fe Si Fe Al Na S Na Na S Na Na S Na Na S Na Na S Na Na S Na Na S Na Na S Na Na S Na Na S Na Na S Na Na S Na Na S Na Na S Na Na S Na", "substrate_atoms": 128, "positions_from_the_learned_potential_A": [[0.6, 2.81, 7.72], [2.88, 2.78, 8.21], [3.91, 4.8, 8.54], [1.71, 4.82, 9.28], [3.79, 1.0, 9.41], [1.63, 2.63, 10.08], [3.88, 3.54, 10.56], [5.03, 5.76, 10.82], [2.76, 5.31, 11.32], [0.54, 1.34, 11.68], [2.85, 2.23, 12.16], [5.06, 3.81, 12.63], [2.71, 0.07, 12.91], [0.49, 0.28, 13.72], [1.7, 2.21, 14.1], [2.57, 4.41, 14.15], [3.98, 2.45, 14.83], [4.86, 4.66, 14.88], [2.66, 0.44, 15.26], [0.44, 0.64, 16.07], [1.51, 3.07, 16.34], [3.73, 4.64, 16.85], [1.46, 5.51, 17.31], [3.78, 1.52, 17.67], [1.5, 1.13, 18.11], [2.66, 3.28, 18.47], [4.96, 4.16, 18.92], [2.62, 5.73, 19.44], [4.84, 2.01, 19.71], [2.62, 2.21, 20.52], [3.83, 4.14, 20.9], [1.3, 0.19, 20.95], [1.55, 4.38, 21.62], [3.58, 0.44, 21.67], [4.79, 2.37, 22.06], [2.57, 2.57, 22.87], [3.64, 5.0, 23.14], [2.45, 0.42, 23.65], [4.74, 1.29, 24.1], [1.35, 3.45, 24.47], [3.63, 3.06, 24.91], [4.79, 5.21, 25.27], [2.53, 6.09, 25.72], [1.34, 1.51, 26.23], [2.41, 3.94, 26.51], [4.75, 4.14, 27.32], [1.4, 6.07, 27.7], [3.42, 2.12, 27.75], [0.28, 0.16, 28.42], [1.15, 2.37, 28.47], [2.36, 4.3, 28.85], [4.7, 4.51, 29.69], [2.35, 0.79, 29.93], [4.56, 2.36, 30.44], [2.29, 3.25, 30.96], [3.5, 5.4, 31.31], [1.21, 5.0, 31.79], [3.52, 1.03, 32.02], [1.17, 1.93, 32.57], [3.56, 3.48, 33.21], [4.57, 5.99, 33.34], [2.36, 6.14, 34.03], [4.38, 1.63, 34.49], [2.11, 1.43, 34.95], [4.0, 8.96, 7.72], [1.72, 8.93, 8.21], [2.75, 10.94, 8.54], [5.11, 10.97, 9.28], [2.64, 7.15, 9.41], [5.03, 8.78, 10.08], [2.73, 9.69, 10.56], [3.88, 11.91, 10.82], [6.16, 11.46, 11.32], [3.94, 7.49, 11.68], [1.7, 8.38, 12.16], [3.9, 9.96, 12.63], [1.55, 6.22, 12.91], [3.89, 6.43, 13.72], [5.1, 8.36, 14.1], [5.97, 10.56, 14.15], [2.83, 8.6, 14.83], [3.7, 10.81, 14.88], [1.51, 6.59, 15.26], [3.84, 6.79, 16.07], [4.91, 9.22, 16.34], [2.57, 10.79, 16.85], [4.86, 11.66, 17.31], [2.62, 7.67, 17.67], [4.9, 7.28, 18.11], [6.06, 9.43, 18.47], [3.8, 10.31, 18.92], [6.02, 11.88, 19.44], [3.68, 8.16, 19.71], [6.02, 8.36, 20.52], [2.67, 10.29, 20.9], [4.7, 6.34, 20.95], [4.95, 10.53, 21.62], [2.42, 6.59, 21.67], [3.63, 8.52, 22.06], [5.97, 8.72, 22.87], [2.48, 11.15, 23.14], [1.3, 6.57, 23.65], [3.59, 7.44, 24.1], [4.75, 9.6, 24.47], [2.47, 9.21, 24.91], [3.63, 11.36, 25.27], [5.93, 12.24, 25.72], [4.74, 7.66, 26.23], [5.81, 10.09, 26.51], [3.59, 10.29, 27.32], [4.8, 12.22, 27.7], [2.27, 8.27, 27.75], [3.68, 6.31, 28.42], [4.55, 8.52, 28.47], [5.76, 10.45, 28.85], [3.53, 10.64, 29.64], [5.76, 6.91, 29.94], [3.41, 8.49, 30.4], [5.71, 9.38, 30.87], [2.31, 11.58, 31.19], [4.58, 11.12, 31.67], [2.4, 7.22, 32.03], [4.64, 8.12, 32.5], [2.44, 9.69, 33.0], [3.34, 12.03, 33.21], [5.65, 11.97, 33.88], [3.38, 8.12, 34.43], [5.68, 8.18, 34.85], [2.29, 10.63, 52.76], [4.56, 12.0, 51.93], [4.59, 1.07, 50.97], [4.57, 11.99, 49.11], [4.6, 1.06, 48.2], [2.3, 10.64, 47.28], [4.6, 1.05, 45.4], [2.3, 10.63, 44.49], [4.57, 12.01, 43.57], [2.29, 10.62, 41.69], [4.69, 11.99, 40.59], [0.23, 1.1, 39.91], [5.06, 12.27, 37.79], [4.35, 8.79, 36.66], [2.98, 10.88, 35.79], [2.31, 2.43, 52.76], [4.59, 3.8, 51.93], [2.3, 5.17, 50.97], [4.6, 3.79, 49.11], [2.31, 5.16, 48.2], [2.32, 2.44, 47.28], [2.31, 5.15, 45.4], [2.32, 2.43, 44.49], [4.59, 3.81, 43.57], [2.32, 2.42, 41.69], [4.54, 3.72, 40.87], [2.24, 5.16, 40.14], [4.21, 3.62, 38.13], [0.6, 1.27, 36.78], [1.14, 3.98, 35.36], [4.58, 6.53, 52.76], [2.3, 7.9, 51.93], [4.57, 9.27, 50.97], [2.31, 7.89, 49.11], [4.58, 9.26, 48.2], [4.58, 6.54, 47.28], [4.58, 9.25, 45.4], [4.58, 6.53, 44.49], [2.3, 7.91, 43.57], [4.58, 6.52, 41.69], [2.26, 7.97, 40.75], [4.5, 9.28, 39.79], [2.08, 7.71, 37.96], [1.92, 5.08, 37.57], [4.12, 6.06, 36.44]], "relaxed_positions_A": [[0.6, 2.81, 7.72], [2.88, 2.78, 8.21], [3.91, 4.8, 8.54], [1.71, 4.82, 9.28], [3.79, 1.0, 9.41], [1.63, 2.63, 10.08], [3.88, 3.54, 10.56], [5.03, 5.76, 10.82], [2.76, 5.31, 11.32], [0.54, 1.34, 11.68], [2.85, 2.23, 12.16], [5.06, 3.81, 12.63], [2.71, 0.07, 12.91], [0.49, 0.28, 13.72], [1.7, 2.21, 14.1], [2.57, 4.41, 14.15], [3.98, 2.45, 14.83], [4.86, 4.66, 14.88], [2.66, 0.44, 15.26], [0.44, 0.64, 16.07], [1.51, 3.07, 16.34], [3.73, 4.64, 16.85], [1.46, 5.51, 17.31], [3.78, 1.52, 17.67], [1.5, 1.13, 18.11], [2.66, 3.28, 18.47], [4.96, 4.16, 18.92], [2.62, 5.73, 19.44], [4.84, 2.01, 19.71], [2.62, 2.21, 20.52], [3.83, 4.14, 20.9], [1.3, 0.19, 20.95], [1.55, 4.38, 21.62], [3.58, 0.44, 21.67], [4.79, 2.37, 22.06], [2.57, 2.57, 22.87], [3.64, 5.0, 23.14], [2.45, 0.42, 23.65], [4.74, 1.29, 24.1], [1.35, 3.45, 24.47], [3.63, 3.06, 24.91], [4.79, 5.21, 25.27], [2.53, 6.09, 25.72], [1.34, 1.51, 26.23], [2.41, 3.94, 26.51], [4.75, 4.14, 27.32], [1.4, 6.07, 27.7], [3.42, 2.12, 27.75], [0.28, 0.16, 28.42], [1.15, 2.37, 28.47], [2.36, 4.3, 28.85], [4.7, 4.51, 29.69], [2.35, 0.78, 29.94], [4.57, 2.37, 30.46], [2.3, 3.23, 30.96], [3.49, 5.37, 31.33], [1.22, 5.0, 31.78], [3.52, 1.01, 32.03], [1.17, 1.89, 32.58], [3.52, 3.44, 33.22], [4.58, 5.95, 33.34], [2.35, 6.14, 34.04], [4.38, 1.61, 34.51], [2.1, 1.39, 34.94], [4.0, 8.96, 7.72], [1.72, 8.93, 8.21], [2.75, 10.94, 8.54], [5.11, 10.97, 9.28], [2.64, 7.15, 9.41], [5.03, 8.78, 10.08], [2.73, 9.69, 10.56], [3.88, 11.91, 10.82], [6.16, 11.46, 11.32], [3.94, 7.49, 11.68], [1.7, 8.38, 12.16], [3.9, 9.96, 12.63], [1.55, 6.22, 12.91], [3.89, 6.43, 13.72], [5.1, 8.36, 14.1], [5.97, 10.56, 14.15], [2.83, 8.6, 14.83], [3.7, 10.81, 14.88], [1.51, 6.59, 15.26], [3.84, 6.79, 16.07], [4.91, 9.22, 16.34], [2.57, 10.79, 16.85], [4.86, 11.66, 17.31], [2.62, 7.67, 17.67], [4.9, 7.28, 18.11], [6.06, 9.43, 18.47], [3.8, 10.31, 18.92], [6.02, 11.88, 19.44], [3.68, 8.16, 19.71], [6.02, 8.36, 20.52], [2.67, 10.29, 20.9], [4.7, 6.34, 20.95], [4.95, 10.53, 21.62], [2.42, 6.59, 21.67], [3.63, 8.52, 22.06], [5.97, 8.72, 22.87], [2.48, 11.15, 23.14], [1.3, 6.57, 23.65], [3.59, 7.44, 24.1], [4.75, 9.6, 24.47], [2.47, 9.21, 24.91], [3.63, 11.36, 25.27], [5.93, 12.24, 25.72], [4.74, 7.66, 26.23], [5.81, 10.09, 26.51], [3.59, 10.29, 27.32], [4.8, 12.22, 27.7], [2.27, 8.27, 27.75], [3.68, 6.31, 28.42], [4.55, 8.52, 28.47], [5.76, 10.45, 28.85], [3.54, 10.65, 29.64], [5.76, 6.91, 29.95], [3.42, 8.49, 30.42], [5.71, 9.37, 30.86], [2.3, 11.54, 31.21], [4.58, 11.1, 31.68], [2.4, 7.2, 32.03], [4.64, 8.09, 32.51], [2.39, 9.65, 33.0], [3.33, 11.99, 33.23], [5.64, 11.96, 33.88], [3.39, 8.13, 34.46], [5.68, 8.15, 34.88], [2.3, 10.6, 52.79], [4.57, 11.98, 51.96], [4.6, 1.05, 51.0], [4.58, 11.96, 49.14], [4.61, 1.04, 48.23], [2.3, 10.61, 47.31], [4.6, 1.03, 45.43], [2.3, 10.6, 44.52], [4.58, 11.98, 43.6], [2.3, 10.59, 41.72], [4.69, 11.97, 40.63], [0.24, 1.07, 39.87], [5.04, 12.22, 37.75], [4.39, 8.84, 36.74], [2.91, 10.83, 35.8], [2.32, 2.4, 52.79], [4.59, 3.78, 51.96], [2.31, 5.15, 51.0], [4.6, 3.76, 49.14], [2.32, 5.14, 48.23], [2.32, 2.41, 47.31], [2.31, 5.13, 45.43], [2.32, 2.4, 44.52], [4.6, 3.78, 43.6], [2.32, 2.39, 41.72], [4.55, 3.7, 40.92], [2.24, 5.14, 40.15], [4.21, 3.6, 38.14], [0.59, 1.24, 36.81], [1.16, 3.96, 35.37], [4.59, 6.5, 52.79], [2.3, 7.88, 51.96], [4.57, 9.25, 51.0], [2.31, 7.86, 49.14], [4.58, 9.24, 48.23], [4.59, 6.51, 47.31], [4.58, 9.22, 45.43], [4.59, 6.5, 44.52], [2.31, 7.88, 43.6], [4.59, 6.49, 41.72], [2.28, 7.94, 40.8], [4.52, 9.25, 39.77], [2.11, 7.72, 37.96], [1.92, 5.07, 37.6], [4.13, 6.07, 36.46]], "largest_force_eV_per_A": 0.03}, "notes_on_the_results": {"warnings": ["Alone, the slab of Fe₃Al₂Si₃ has states deep in its gap, as a face that isn't fully reconstructed does. Its bare levels, the dipole and the work may therefore be far from a real surface's, and so may the line-up where the crystals hardly bond.", "The joined cell has rearranged, moving an atom of Na in Na₂S by 2.1 Å, and another search could end elsewhere."]}, "run_times": ["structure search with the learned potential PET-MAD and D3 (173 atoms): 428 s on 16 vCPUs (AMD EPYC).", "r²SCAN+rVV10 potentials and edges of a bulk crystal in our DFT code, 2 runs (3 to 16 atoms): 4 to 7 s each on 16 vCPUs (AMD EPYC).", "HSE06 band edges of a bulk crystal in our DFT code, 2 runs (3 to 16 atoms): 6 to 9 s each on 16 vCPUs (AMD EPYC).", "r²SCAN+rVV10 relaxation of a slab in our DFT code, 3 runs (45 to 173 atoms): 29 to 751 s each on 16 vCPUs (AMD EPYC).", "r²SCAN+rVV10 single point of a slab in our DFT code, 3 runs (45 to 173 atoms): 19 to 700 s each on 16 vCPUs (AMD EPYC)."]}